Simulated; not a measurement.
{"series": "Paramagnetic pairs with Fe on a site of Ga in wurtzite GaN, at the charge -2", "what_changes": "its partner (a small v is a vacancy)", "about": "These values are gathered from the members' own records, and the series may have further members that aren't given here. A pair of members is compared in the methods that have both. The methods disagree on it if two put it in opposite orders, each by more than any stated margin, and it's otherwise too close to tell if one is within that margin. Signs are counted likewise. A percentage is null where the mean size is within the margin. Agreement between methods doesn't show that they're right.", "quantities": [{"quantity": "the principal hyperfine coupling of ⁶⁹Ga, for the shell and along the axis where it's largest in HSE06, in MHz", "methods_and_checks": ["These are calculated by DFT in VASP, in HSE06, a dielectric-dependent PBE0, r²SCAN and PBEsol, all at HSE06's static structure, with no spin–orbit coupling. Even in the hybrids, a small isotropic part can be off by tens of per cent or more for that reason, as each record's tests on radicals show. Each cell has one k-point. For the same spin density a coupling goes as 1/S. Against measured couplings, HSE06's median error in size was 7% for nuclei other than transition-metal guests' own, which passed our check, and 39% for those, which missed it: d³ and d⁵ ions were too small, and the d⁷ and d⁸ ions of Co, Ni and Cu too large."], "members": [{"member": "Li_Ga, S = 5/2", "HSE06": 18.7, "DD-PBE0": 20.3, "r²SCAN": 21.5, "PBEsol": 26.5}, {"member": "v_Ga, S = 3", "note": "another state is close", "HSE06": -17.5, "DD-PBE0": -16.8, "r²SCAN": -17.5, "PBEsol": -13.4}], "agreement": {"margin": 1.0, "all methods": {"on_each_member's_sign": {"agree": 2, "disagree": 0}, "on_each_pair's_order": {"agree": 1, "disagree": 0}}, "DD-PBE0 against HSE06": {"on_each_member's_sign": {"agree": 2, "disagree": 0}, "on_each_pair's_order": {"agree": 1, "disagree": 0}, "mean_difference": 1.15, "mean_absolute_difference_as_percent_of_the_mean_size": 6.4, "mean_absolute_difference_in_changes_between_members_as_percent_of_their_mean_size": 2.5}, "r²SCAN against HSE06": {"on_each_member's_sign": {"agree": 2, "disagree": 0}, "on_each_pair's_order": {"agree": 1, "disagree": 0}, "mean_difference": 1.4, "mean_absolute_difference_as_percent_of_the_mean_size": 7.7, "mean_absolute_difference_in_changes_between_members_as_percent_of_their_mean_size": 7.7}, "PBEsol against HSE06": {"on_each_member's_sign": {"agree": 2, "disagree": 0}, "on_each_pair's_order": {"agree": 1, "disagree": 0}, "mean_difference": 5.95, "mean_absolute_difference_as_percent_of_the_mean_size": 32.9, "mean_absolute_difference_in_changes_between_members_as_percent_of_their_mean_size": 10.2}}}, {"quantity": "the principal hyperfine coupling of ¹⁴N, for the shell and along the axis where it's largest in HSE06, in MHz", "methods_and_checks": ["These are calculated by DFT in VASP, in HSE06, a dielectric-dependent PBE0, r²SCAN and PBEsol, all at HSE06's static structure, with no spin–orbit coupling. Even in the hybrids, a small isotropic part can be off by tens of per cent or more for that reason, as each record's tests on radicals show. Each cell has one k-point. For the same spin density a coupling goes as 1/S. Against measured couplings, HSE06's median error in size was 7% for nuclei other than transition-metal guests' own, which passed our check, and 39% for those, which missed it: d³ and d⁵ ions were too small, and the d⁷ and d⁸ ions of Co, Ni and Cu too large."], "members": [{"member": "Li_Ga, S = 5/2", "HSE06": 8.1, "DD-PBE0": 8.12, "r²SCAN": 9.48, "PBEsol": 7.98}, {"member": "v_Ga, S = 3", "note": "another state is close", "HSE06": 19.2, "DD-PBE0": 18.3, "r²SCAN": 22.1, "PBEsol": 13.0}], "agreement": {"margin": 1.0, "all methods": {"on_each_member's_sign": {"agree": 2, "disagree": 0}, "on_each_pair's_order": {"agree": 1, "disagree": 0}}, "DD-PBE0 against HSE06": {"on_each_member's_sign": {"agree": 2, "disagree": 0}, "on_each_pair's_order": {"agree": 1, "disagree": 0}, "mean_difference": -0.44, "mean_absolute_difference_as_percent_of_the_mean_size": 3.4, "mean_absolute_difference_in_changes_between_members_as_percent_of_their_mean_size": 8.3}, "r²SCAN against HSE06": {"on_each_member's_sign": {"agree": 2, "disagree": 0}, "on_each_pair's_order": {"agree": 1, "disagree": 0}, "mean_difference": 2.14, "mean_absolute_difference_as_percent_of_the_mean_size": 15.7, "mean_absolute_difference_in_changes_between_members_as_percent_of_their_mean_size": 13.7}, "PBEsol against HSE06": {"on_each_member's_sign": {"agree": 2, "disagree": 0}, "on_each_pair's_order": {"agree": 1, "disagree": 0}, "mean_difference": -3.16, "mean_absolute_difference_as_percent_of_the_mean_size": 23.2, "mean_absolute_difference_in_changes_between_members_as_percent_of_their_mean_size": 54.8}}}]}